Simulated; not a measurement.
{"series": "Wet etching by H₂O₂ with H₃O⁺, as an oxidant, with 3 further water molecules: Si(SiH₃)–SiH₃, with H or F on the centre", "what_changes": "the number of F groups on the centre", "about": "These values are gathered from the members' own records, and the series may have further members that aren't given here. A pair of members is compared in the methods that have both. The methods disagree on it if two put it in opposite orders, each by more than any stated margin, and it's otherwise too close to tell if one is within that margin. Signs are counted likewise. A percentage is null where the mean size is within the margin. Agreement between methods doesn't show that they're right.", "quantities": [{"quantity": "the free-energy barrier at 25 °C, in kJ/mol, as the largest rise from the separate reactants, their complex or an intermediate", "methods_and_checks": ["Each cluster is a free molecule, whose name gives the bond that breaks after a dash, or as atoms 1 and 2 of its SMILES, and one step's rate isn't a film's etch rate. The functionals' values are def2-TZVPD single points by PySCF 2.15.1, in SMD water unless another continuum is named, on B3LYP-D4's structures, which a learned potential proposed, and with B3LYP-D4's vibrations. Any CCSD(T) is Psi4 1.11's DLPNO, with MP2's correction to the basis limit and ωB97M-V's solvation. The separate reactants are the cluster alone, and the etchant with its waters, each at 1 mol/L but for water, which is pure. Every method's barrier is along the path whose top is the lowest found by ωB97M-V, though it may start from a minimum beside that path, and every method's highest free energy is on that same path, which needn't be the lowest by the other methods. These calculations missed their check against measurements. ωB97M-V's barriers are 13 kJ/mol (17%) off on average for molecules in water, and order 49 of 53 clearly different pairs rightly, but its differences are about as far off as the measured ones are large. Against films' etch rates it's 27 kJ/mol (30%) off for Si, Ge and their compounds, and 44 (54%) too low for metals' oxides. It orders only 24 of 35 clear pairs of films rightly, and wrongly makes nitride faster than silica in dilute HF, and Ge slower than Si in H₂O₂.", "In our oxidations by peroxides, ωB97M-V is on average 14 kJ/mol (about 12% of the barrier) above CCSD(T) at 100 highest saddles whose O–O is over 1.7 Å, by up to 49, but on average level with it at 292 shorter ones. So a barrier with a long O–O is probably too high, and its choice between two mechanisms with unlike O–O lengths is unreliable.", "The products' complex is the lowest oxidised form that was found, which may lie further steps beyond the last saddle.", "The etchant's parts start together, and the cost of bringing them together from a dilute bath is left out."], "members": [{"member": "SiH₂(SiH₃)–SiH₃", "note": "Oxidation in one step. Its zero leaves out the coming together of H₂O₂ and H₃O⁺ from a dilute bath, whose free energy is +17 kJ/mol by ωB97M-V at 1 mol/L, from three waters round each. Its record lists a doubt.", "ωB97M-V": 135.9, "PBE0-D3(BJ)": 126.1, "LC-ωPBE-D3(BJ)": 153.7, "CCSD(T)": 140.8, "ωB97M-V in C-PCM": 144.4}, {"member": "Si(SiH₃)F₂–SiH₃", "note": "Oxidation in several steps. Its zero leaves out the coming together of H₂O₂ and H₃O⁺ from a dilute bath, whose free energy is +17 kJ/mol by ωB97M-V at 1 mol/L, from three waters round each.", "ωB97M-V": 90.2, "PBE0-D3(BJ)": 77.6, "r²SCAN-D4": 48.5, "LC-ωPBE-D3(BJ)": 102.5, "ωB97M-V in C-PCM": 113.4}]}, {"quantity": "the path's highest free energy above the separate reactants at 25 °C, in kJ/mol", "methods_and_checks": ["Each cluster is a free molecule, whose name gives the bond that breaks after a dash, or as atoms 1 and 2 of its SMILES, and one step's rate isn't a film's etch rate. The functionals' values are def2-TZVPD single points by PySCF 2.15.1, in SMD water unless another continuum is named, on B3LYP-D4's structures, which a learned potential proposed, and with B3LYP-D4's vibrations. Any CCSD(T) is Psi4 1.11's DLPNO, with MP2's correction to the basis limit and ωB97M-V's solvation. The separate reactants are the cluster alone, and the etchant with its waters, each at 1 mol/L but for water, which is pure. Every method's barrier is along the path whose top is the lowest found by ωB97M-V, though it may start from a minimum beside that path, and every method's highest free energy is on that same path, which needn't be the lowest by the other methods. These calculations missed their check against measurements. ωB97M-V's barriers are 13 kJ/mol (17%) off on average for molecules in water, and order 49 of 53 clearly different pairs rightly, but its differences are about as far off as the measured ones are large. Against films' etch rates it's 27 kJ/mol (30%) off for Si, Ge and their compounds, and 44 (54%) too low for metals' oxides. It orders only 24 of 35 clear pairs of films rightly, and wrongly makes nitride faster than silica in dilute HF, and Ge slower than Si in H₂O₂.", "In our oxidations by peroxides, ωB97M-V is on average 14 kJ/mol (about 12% of the barrier) above CCSD(T) at 100 highest saddles whose O–O is over 1.7 Å, by up to 49, but on average level with it at 292 shorter ones. So a barrier with a long O–O is probably too high, and its choice between two mechanisms with unlike O–O lengths is unreliable.", "The products' complex is the lowest oxidised form that was found, which may lie further steps beyond the last saddle.", "The etchant's parts start together, and the cost of bringing them together from a dilute bath is left out."], "members": [{"member": "SiH₂(SiH₃)–SiH₃", "ωB97M-V": 135.9, "PBE0-D3(BJ)": 126.1, "LC-ωPBE-D3(BJ)": 153.7, "CCSD(T)": 140.8, "ωB97M-V in C-PCM": 144.4}, {"member": "Si(SiH₃)F₂–SiH₃", "ωB97M-V": 90.2, "PBE0-D3(BJ)": 77.6, "r²SCAN-D4": 48.5, "LC-ωPBE-D3(BJ)": 102.5, "ωB97M-V in C-PCM": 113.4}]}]}